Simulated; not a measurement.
{"series": "Adsorption of water and the alcohols, ROH, on bare anatase TiO₂(101)", "what_changes": "the group R", "about": "These values are gathered from the members' own records, and the series may have further members that aren't given here. A pair of members is compared in the methods that have both. The methods disagree on it if two put it in opposite orders, each by more than any stated margin, and it's otherwise too close to tell if one is within that margin. Signs are counted likewise. A percentage is null where the mean size is within the margin. Agreement between methods doesn't show that they're right.", "quantities": [{"quantity": "adsorption energy, in eV", "methods_and_checks": ["Plane-wave PAW DFT, with one adsorbate in a periodic slab's cell. A learned potential proposed the poses, r²SCAN+rVV10 relaxed the best, and the other functionals took its lowest structure, which they relaxed again on metals and left as it was elsewhere, so another form may be lower in them. Each value is for the lowest structure found in which the adsorbate stays whole, counted from the clean slab and the free adsorbate, and is negative for binding. A member that reacted in every start, or in effect in its lowest structure, is missing. Reactions weren't searched for and no barrier was calculated, so a member with no remark on a lower product may be only metastable too. Members can also differ in their cell, as each one's coverage shows, and unlike surfaces in their slab's thickness and in how fully they're ended."], "members": [{"member": "H2O", "note": "0.9 per nm²; O bonded to the surface's Ti at 2.25 Å, hydrogen-bonded", "r²SCAN+rVV10": -1.04, "rev-vdW-DF2": -0.9, "RPBE-D3": -0.85, "HSE06-D3": -0.92, "ωB97M-V": -0.99}, {"member": "MeOH", "note": "0.9 per nm²; O bonded to the surface's Ti at 2.20 Å", "r²SCAN+rVV10": -1.18, "rev-vdW-DF2": -1.02, "RPBE-D3": -0.94, "HSE06-D3": -1.1, "ωB97M-V": -1.17}, {"member": "EtOH", "note": "0.9 per nm²; O bonded to the surface's Ti at 2.21 Å", "r²SCAN+rVV10": -1.23, "rev-vdW-DF2": -1.06, "RPBE-D3": -1.02, "HSE06-D3": -1.18, "ωB97M-V": -1.23}, {"member": "iPrOH", "note": "0.9 per nm²; O bonded to the surface's Ti at 2.20 Å, hydrogen-bonded", "r²SCAN+rVV10": -1.29, "rev-vdW-DF2": -1.12, "RPBE-D3": -1.08, "HSE06-D3": -1.26, "ωB97M-V": -1.3}, {"member": "tBuOH", "note": "0.9 per nm²; O bonded to the surface's Ti at 2.20 Å, hydrogen-bonded", "r²SCAN+rVV10": -1.29, "rev-vdW-DF2": -1.1, "RPBE-D3": -1.07, "HSE06-D3": -1.3, "ωB97M-V": -1.32}, {"member": "phenol", "note": "0.9 per nm²; O bonded to the surface's Ti at 2.39 Å, hydrogen-bonded", "r²SCAN+rVV10": -1.18, "rev-vdW-DF2": -0.98, "RPBE-D3": -1.0, "HSE06-D3": -1.23, "ωB97M-V": -1.23}], "agreement": {"margin": 0.05, "all methods": {"on_each_member's_sign": {"agree": 6, "disagree": 0}, "on_each_pair's_order": {"agree": 9, "disagree": 0, "too_close_to_tell": 6}}, "rev-vdW-DF2 against r²SCAN+rVV10": {"on_each_member's_sign": {"agree": 6, "disagree": 0}, "on_each_pair's_order": {"agree": 10, "disagree": 0, "too_close_to_tell": 5}, "mean_difference": 0.172, "mean_absolute_difference_as_percent_of_the_mean_size": 14.3, "mean_absolute_difference_in_changes_between_members_as_percent_of_their_mean_size": 23.9}, "RPBE-D3 against r²SCAN+rVV10": {"on_each_member's_sign": {"agree": 6, "disagree": 0}, "on_each_pair's_order": {"agree": 10, "disagree": 0, "too_close_to_tell": 5}, "mean_difference": 0.208, "mean_absolute_difference_as_percent_of_the_mean_size": 17.3, "mean_absolute_difference_in_changes_between_members_as_percent_of_their_mean_size": 23.9}, "HSE06-D3 against r²SCAN+rVV10": {"on_each_member's_sign": {"agree": 6, "disagree": 0}, "on_each_pair's_order": {"agree": 10, "disagree": 0, "too_close_to_tell": 5}, "mean_difference": 0.0367, "mean_absolute_difference_as_percent_of_the_mean_size": 4.7, "mean_absolute_difference_in_changes_between_members_as_percent_of_their_mean_size": 69.9}, "ωB97M-V against r²SCAN+rVV10": {"on_each_member's_sign": {"agree": 6, "disagree": 0}, "on_each_pair's_order": {"agree": 11, "disagree": 0, "too_close_to_tell": 4}, "mean_difference": -0.005, "mean_absolute_difference_as_percent_of_the_mean_size": 2.1, "mean_absolute_difference_in_changes_between_members_as_percent_of_their_mean_size": 38.7}}}]}